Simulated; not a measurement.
{"material": "I4₁md NbP(101) on Fd-3m Mg₂GeO₄(110)", "family": "metals on semiconductors and insulators", "design": {"substrate": "Mg2GeO4", "film": "NbP", "fit": 1}, "method": "One abrupt interface between two stoichiometric slabs in vacuum, at 0 K, with the film strained to the substrate. Indices are on the axes of each space group's standard setting. Each crystal was relaxed beforehand in r²SCAN+rVV10 in VASP. The learned potential PET-MAD ranked its faces and endings, and with D3 chose the arrangement, and but for magnetic metals and some other magnets set the film's thinning and inner displacements and each slab's far face, which DFT holds as they are. r²SCAN+rVV10 in our DFT code (PAW, 480 eV, dipole correction) relaxed up to 6 Å on each side of the interface, and the same atoms of each slab alone, for up to three pairs of endings. The values are those of the pair with the highest work of separation less the cost of its two cuts, which is the potential's less what the bare slabs gain in DFT. Band edges are those of the unstrained bulk crystals in HSE06, plus any spin–orbit shift from r²SCAN in VASP, lined up by the atoms' potentials in each slab's middle, and followed to the interface along any field there.", "check_against_measurements": {"summary": "The barriers were compared with published measurements on 249 pairs, whatever face was measured and with a pair's two barriers related by its measured gap, and were 0.45 eV off for electrons and 0.53 for holes (root mean square), with the largest misses on wide gaps. Their differences between two substrates under one metal beat predicting none, though for electrons only narrowly without the gaps of over 5 eV, but those between two metals on one substrate didn't: they were 0.44 eV off against 0.38, though 70% of those measured at 0.2 eV or more had the right sign. The works were compared with those of 62 pairs, mostly from liquid drops on ceramics or glass and then raised by 28% (the median by which the solid metals' calculated surface energies exceed their liquids' measured surface tensions), and were 0.76 J/m² too high on average, most of all on nitrides, SiC and diamond, and their differences were worse than predicting none (1.04 against 0.54 J/m²). The dipole is unchecked. Where two metals' barriers were calculated to differ by 0.65 eV or more, the measured difference was typically a third of that, so a ranking of metals is the calculation's, and may not hold in real contacts. The 25 electron barriers that were calculated at 0.6 eV or less, with 1.5 eV or more for holes, were 0.5 eV too low on average. About a fifth of the library was added after this comparison: most of its magnets, ordered alloys and semimetals, every crystal of over 24 atoms, and those with Pr, Nd or a noble gas. Eleven electron barriers with those metals, seven of them Cr's, were then 0.77 eV off, or 0.43 without Cr on BN, which was 2.2 eV too low. Three more were stopped unfinished.", "properties": {"electron barrier": {"bar": "missed, with an error in a change of substrate of 0.63 eV, against a bar of 0.40 and 1.31 for predicting no change", "least_change_taken_as_resolved": "0.65 eV"}, "hole barrier": {"bar": "missed, with an error in a change of substrate of 0.80 eV, against a bar of 0.40 and 1.71 for predicting no change", "least_change_taken_as_resolved": "0.8 eV"}}, "failed": {"a barrier's change between two metals on one substrate": "an error of 0.44 eV, against a bar of 0.40 and 0.38 for predicting no change", "work of separation": "an error in a change of 1.04 J/m², against a bar of 0.45 and 0.54 for predicting no change"}}, "known_limit": "Against measurements of liquid metals on crystals with a gap, this method's works of separation did worse than predicting no change. They are those of ideal, clean faces, and can be many times the measured ones, above all on diamond, SiC and nitrides. Our DFT code often warns that a k-mesh, which is shifted off Γ, lacks the crystal's symmetry. For 107 bulk crystals with that warning, the HSE06 gaps were within 0.1 eV of VASP's. Its effect on the slabs is untested.", "warnings": ["Nothing tests how far the two crystals would react in time, or whether this interface could be grown. Other faces, endings or oxygen contents can give very different values."], "caution": "Some of these results are doubtful; see the notes after them.", "substrate": {"formula": "Mg2GeO4", "space_group": "Fd-3m", "lattice_lengths_A": [8.221, 8.221, 8.221], "face": "(110)", "cells_in_the_ending": 1, "outer_planes_before_relaxing": "MgO₂, Mg₂Ge₂O₄ at 1.5 Å, Mg₂O₄ at 2.9 Å (the cut goes through a plane of Mg₂O₄, and leaves it partly filled, with MgO₂)", "on_the_relaxed_bare_face": "each element's outermost atom lies at a depth of 0.0 Å for Mg, 0.0 Å for O and 1.4 Å for Ge", "hse06_gap_eV": 5.25, "r2scan_rvv10_gap_without_spin_orbit_coupling_eV": 4.12, "spin_orbit_coupling_included": true, "bare_ionisation_energy_eV": 8.78, "bare_electron_affinity_eV": 3.53}, "film": {"formula": "NbP", "space_group": "I4_1md", "lattice_lengths_A": [3.334, 3.334, 11.399], "face": "(101)", "cells_in_the_ending": 1, "outer_planes_before_relaxing": "P, Nb at 0.5 Å, Nb at 1.3 Å, P at 2.4 Å", "on_the_relaxed_bare_face": "each element's outermost atom lies at a depth of 0.0 Å for P and 0.5 Å for Nb", "note": "The lattice lengths are the unstrained crystal's, and the bare levels the strained film's.", "bare_work_function_eV": 4.48}, "fit": "5 cells of NbP(101) on 2 of Mg₂GeO₄(110), with [15-1] along [1-1-2], in 95.6 Å² and 276 atoms; the film is strained by −1.4% and −2.1% in the plane and +1.5% along its normal", "values": {"electron_barrier_eV": 1.36, "hole_barrier_eV": 3.89, "work_of_separation_J_per_m2": 2.11, "shortest_distance_across_A": 1.95, "interface_dipole_eV": -0.41}, "standard_errors": {}, "definitions": {"electron_barrier_eV": "The substrate's conduction edge less the Fermi level.", "hole_barrier_eV": "The Fermi level less the substrate's valence edge.", "work_of_separation_J_per_m2": "The energy to part the interface into two relaxed slabs, with the film still strained.", "shortest_distance_across_A": "The shortest distance between an atom of the substrate and one of the film.", "interface_dipole_eV": "How far joining raises the film's levels against the substrate's, from where a common vacuum level puts them."}, "search": ["the learned potential PET-MAD, with D3's dispersion, relaxed 32 placings of 4 pairs of endings, and has a work of separation of 2.27 J/m² for this one", "Mg₂GeO₄ ends, before relaxing and in one cell of its face, in MgO₂, Mg₂Ge₂O₄ at 1.5 Å, Mg₂O₄ at 2.9 Å (the cut goes through a plane of Mg₂O₄, and leaves it partly filled, with MgO₂)", "NbP ends, before relaxing and in one cell of its face, in P, Nb at 0.5 Å, Nb at 1.3 Å, P at 2.4 Å"], "other_endings": ["in the same DFT with NbP ending in P, P at 0.8 Å, Nb at 1.3 Å, Nb at 2.1 Å, which ranks 0.59 J/m² behind: electron barrier 1.79 eV, hole barrier 3.46 eV, dipole +0.23 eV and work of separation 1.70 J/m², with a bare work function of 5.55 eV for NbP and P–O nearest across (its joined cell's furthest atom, of O, moved 0.66 Å)", "in the same DFT with Mg₂GeO₄ ending in another arrangement of the same planes, which ranks 0.96 J/m² behind: electron barrier 0.80 eV, hole barrier 4.45 eV, dipole +0.97 eV and work of separation 1.13 J/m², with a bare ionisation energy of 7.95 eV for Mg₂GeO₄ and P–O nearest across (its joined cell's furthest atom, of Mg, moved 0.94 Å; less sure, for a rearranged bare slab)"], "bonding": "shortest distance across 1.95 Å (Nb–O, the film's atom first); contacts within 1.17 times their covalent radii and 0.7 Å of both atoms' shortest: Nb–O 8.4 per nm² at 1.95–2.59 Å, P–Ge 1.0 per nm² at 2.41 Å, P–Mg 1.0 per nm² at 2.72 Å, Nb–Mg 4.2 per nm² at 2.73–3.00 Å", "structure": {"cell_A": [[5.813, 8.221, 0.0], [-5.813, 8.221, 0.0], [0.0, 0.0, 48.0]], "symbols": "O Mg O Mg Mg Ge Ge O O O O O O Mg Mg O O Mg Mg Ge Ge O O O O O O Mg Mg O O Mg Mg Ge Ge O O O O O O Mg Mg O O Mg Mg Ge Ge O O O O O O Mg Mg O O Mg Mg Ge Ge O O O O O O Mg Mg O O Mg Mg Ge Ge O O O O O O Mg Mg O O Mg Mg Ge Ge O O O O O Mg O O Mg O Mg Mg Ge Ge O O O O O O Mg Mg O O Mg Mg Ge Ge O O O O O O Mg Mg O O Mg Mg Ge Ge O O O O O O Mg Mg O O Mg Mg Ge Ge O O O O O O Mg Mg O O Mg Mg Ge Ge O O O O O O Mg Mg O O Mg Mg Ge Ge O O O O O O Mg Mg O O Mg Mg Ge Ge O O O O O Mg O P Nb Nb P P Nb Nb P P Nb Nb P P Nb Nb P P Nb Nb P P Nb Nb P P Nb Nb P P Nb Nb P P Nb Nb P P Nb Nb P P Nb Nb P P Nb Nb P P Nb Nb P P Nb Nb P P Nb Nb P P Nb Nb P P Nb Nb P P Nb Nb P P Nb Nb P P Nb Nb P", "substrate_atoms": 196, "positions_from_the_learned_potential_A": [[-2.91, 9.26, 7.24], [2.9, 7.4, 7.27], [2.9, 5.51, 7.33], [1.59, 5.01, 8.65], [-1.59, 13.23, 8.64], [0.0, 8.01, 9.12], [-2.91, 10.28, 8.63], [-1.48, 11.29, 8.73], [4.4, 7.19, 8.65], [1.48, 3.07, 8.73], [1.41, 7.19, 8.65], [2.91, 5.16, 10.2], [-0.0, 5.19, 10.05], [-0.0, 3.1, 10.02], [2.91, 7.17, 10.16], [-2.91, 9.2, 10.16], [-0.0, 1.07, 10.23], [-1.49, 9.29, 11.63], [-4.32, 9.29, 11.63], [-2.91, 12.32, 11.61], [-0.0, 14.33, 11.59], [1.42, 7.19, 11.57], [1.44, 3.1, 11.62], [4.39, 7.2, 11.57], [-1.44, 11.33, 11.62], [-0.0, 1.03, 13.06], [-2.91, 9.25, 13.06], [2.91, 7.19, 13.06], [-0.0, 11.3, 13.06], [-0.0, 13.36, 13.07], [2.91, 5.14, 13.07], [1.45, 5.14, 14.52], [-1.45, 13.36, 14.52], [0.0, 0.0, 14.52], [-2.91, 10.28, 14.52], [-1.45, 11.31, 14.52], [4.36, 7.19, 14.52], [1.45, 3.08, 14.52], [1.46, 7.19, 14.52], [2.91, 5.14, 15.97], [-0.0, 13.36, 15.97], [-0.0, 11.3, 15.97], [2.91, 7.19, 15.97], [-2.91, 9.25, 15.97], [-0.0, 9.25, 15.97], [-1.45, 9.25, 17.42], [-4.36, 9.25, 17.42], [2.91, 4.11, 17.42], [0.0, 6.17, 17.42], [1.46, 7.2, 17.42], [1.45, 3.08, 17.42], [4.36, 7.2, 17.42], [-1.45, 11.3, 17.42], [-0.0, 9.25, 18.87], [-2.91, 9.25, 18.87], [2.91, 7.19, 18.88], [0.0, 3.08, 18.88], [0.0, 5.14, 18.88], [2.91, 5.14, 18.88], [1.45, 5.14, 20.33], [-1.45, 13.36, 20.33], [0.0, 0.0, 20.33], [-2.91, 10.28, 20.33], [-1.45, 11.31, 20.33], [4.36, 7.19, 20.33], [1.45, 3.08, 20.33], [1.46, 7.19, 20.33], [2.91, 5.14, 21.78], [0.0, 5.14, 21.78], [0.0, 3.08, 21.78], [2.91, 7.19, 21.78], [-2.91, 9.25, 21.79], [0.0, 1.03, 21.79], [-1.45, 9.26, 23.24], [-4.37, 9.26, 23.25], [2.91, 4.11, 23.24], [-0.0, 6.14, 23.25], [1.45, 7.18, 23.26], [1.45, 3.1, 23.3], [4.35, 7.19, 23.21], [-1.46, 11.3, 23.25], [0.02, 1.05, 24.68], [-2.91, 9.28, 24.75], [2.93, 7.17, 24.66], [0.02, 3.06, 24.82], [0.01, 5.14, 24.74], [2.88, 5.14, 24.72], [1.43, 5.19, 26.18], [-1.48, 13.34, 26.14], [-5.7, 8.29, 26.25], [-2.92, 10.38, 26.16], [-1.5, 11.37, 26.14], [4.42, 7.15, 26.06], [1.49, 3.21, 26.41], [1.52, 7.19, 26.26], [2.72, 5.36, 28.06], [3.18, 7.65, 27.43], [-2.92, 9.42, 27.7], [2.91, 9.26, 7.24], [-2.91, 7.4, 7.27], [-2.91, 5.51, 7.33], [1.59, 13.23, 8.65], [-1.59, 5.01, 8.64], [0.0, 16.23, 9.12], [2.9, 10.28, 8.63], [-1.48, 3.07, 8.73], [-1.41, 7.19, 8.65], [1.48, 11.29, 8.73], [-4.4, 7.19, 8.65], [-2.91, 5.16, 10.2], [-0.0, 13.41, 10.05], [-0.0, 11.32, 10.02], [-2.91, 7.17, 10.16], [2.91, 9.2, 10.16], [-0.0, 9.29, 10.23], [4.32, 9.29, 11.63], [1.49, 9.29, 11.63], [2.91, 12.32, 11.61], [-0.0, 6.11, 11.59], [-4.39, 7.19, 11.57], [1.44, 11.33, 11.62], [-1.42, 7.2, 11.57], [-1.44, 3.1, 11.62], [-0.0, 9.25, 13.06], [2.91, 9.25, 13.06], [-2.91, 7.19, 13.06], [-0.0, 3.08, 13.06], [-0.0, 5.14, 13.07], [-2.91, 5.14, 13.07], [1.45, 13.36, 14.52], [-1.45, 5.14, 14.52], [0.0, 8.22, 14.52], [2.91, 10.28, 14.52], [-1.45, 3.08, 14.52], [-1.46, 7.19, 14.52], [1.45, 11.31, 14.52], [-4.36, 7.19, 14.52], [-2.91, 5.14, 15.97], [-0.0, 5.14, 15.97], [-0.0, 3.08, 15.97], [-2.91, 7.19, 15.97], [2.91, 9.25, 15.97], [-0.0, 1.03, 15.97], [4.36, 9.25, 17.42], [1.45, 9.25, 17.42], [2.91, 12.33, 17.42], [-0.0, 14.39, 17.42], [-4.36, 7.2, 17.42], [1.45, 11.3, 17.42], [-1.46, 7.2, 17.42], [-1.45, 3.08, 17.42], [-0.0, 1.03, 18.87], [2.91, 9.25, 18.87], [-2.91, 7.19, 18.88], [-0.0, 11.3, 18.88], [-0.0, 13.36, 18.88], [-2.91, 5.14, 18.88], [1.45, 13.36, 20.33], [-1.45, 5.14, 20.33], [0.0, 8.22, 20.33], [2.91, 10.28, 20.33], [-1.45, 3.08, 20.33], [-1.46, 7.19, 20.33], [1.45, 11.31, 20.33], [-4.36, 7.19, 20.33], [-2.91, 5.14, 21.78], [-0.0, 13.36, 21.78], [-0.0, 11.3, 21.78], [-2.91, 7.19, 21.78], [2.91, 9.25, 21.79], [-0.0, 9.25, 21.79], [4.38, 9.25, 23.24], [1.45, 9.24, 23.23], [2.91, 12.29, 23.18], [-0.01, 14.4, 23.22], [-4.37, 7.2, 23.2], [1.44, 11.29, 23.22], [-1.43, 7.21, 23.21], [-1.44, 3.08, 23.24], [0.01, 9.21, 24.77], [2.91, 9.22, 24.66], [-2.88, 7.18, 24.6], [-0.05, 11.27, 24.76], [-0.06, 13.36, 24.67], [-2.87, 5.15, 24.58], [1.47, 13.37, 25.89], [-1.54, 5.06, 26.11], [-0.0, 8.18, 26.22], [2.86, 10.43, 25.97], [-1.49, 3.12, 26.1], [-1.42, 7.11, 26.03], [1.44, 11.41, 26.0], [-4.3, 7.16, 25.99], [-3.19, 5.32, 27.47], [-2.81, 7.35, 27.35], [2.65, 9.53, 27.48], [-0.75, 15.12, 40.76], [1.31, 5.25, 39.53], [-1.26, 13.47, 38.87], [2.72, 6.89, 38.32], [0.04, 15.12, 37.48], [2.32, 5.25, 36.41], [-0.36, 13.47, 35.61], [3.66, 6.89, 35.05], [-4.83, 6.9, 34.26], [3.26, 5.23, 33.17], [0.59, 13.47, 32.38], [4.6, 6.86, 31.82], [1.92, 5.16, 31.07], [-1.68, 13.46, 29.89], [1.45, 6.73, 29.33], [-0.22, 15.13, 28.8], [-0.75, 1.97, 40.76], [1.31, 8.54, 39.53], [4.56, 8.54, 38.87], [2.72, 10.18, 38.32], [0.04, 1.96, 37.48], [2.32, 8.54, 36.41], [5.45, 8.54, 35.61], [3.66, 10.18, 35.05], [0.98, 1.96, 34.26], [3.25, 8.53, 33.18], [-5.21, 8.55, 32.36], [-1.21, 1.97, 31.88], [1.93, 8.54, 31.0], [4.25, 8.57, 30.06], [1.61, 10.16, 29.15], [-0.33, 2.03, 28.69], [-0.75, 5.25, 40.76], [1.31, 11.83, 39.53], [-1.26, 3.61, 38.87], [-3.09, 5.25, 38.32], [0.04, 5.25, 37.48], [2.32, 11.83, 36.41], [-0.36, 3.61, 35.61], [-2.15, 5.25, 35.05], [0.98, 5.25, 34.26], [3.24, 11.83, 33.18], [0.58, 3.6, 32.41], [-1.21, 5.26, 31.87], [1.93, 11.83, 31.0], [-1.58, 3.62, 30.04], [1.62, 13.47, 29.11], [-0.36, 5.24, 28.52], [-0.75, 8.54, 40.76], [-4.5, 6.89, 39.53], [-1.26, 6.9, 38.87], [-3.09, 8.54, 38.32], [0.04, 8.54, 37.48], [-3.49, 6.89, 36.41], [-0.36, 6.9, 35.61], [-2.15, 8.54, 35.05], [0.98, 8.54, 34.26], [-2.56, 6.91, 33.17], [0.6, 6.9, 32.36], [-1.22, 8.57, 31.8], [-3.88, 6.92, 30.99], [-1.56, 6.89, 30.03], [-4.35, 8.66, 29.19], [-0.19, 8.5, 28.58], [-0.75, 11.83, 40.76], [1.31, 1.96, 39.53], [-1.26, 10.19, 38.87], [-3.09, 11.83, 38.32], [0.04, 11.83, 37.48], [-3.49, 10.18, 36.41], [-0.36, 10.19, 35.61], [-2.15, 11.83, 35.05], [0.98, 11.83, 34.26], [-2.56, 10.19, 33.15], [0.59, 10.19, 32.36], [-1.21, 11.82, 31.74], [-3.88, 10.27, 30.96], [-1.62, 10.14, 29.85], [1.53, 3.7, 29.05], [-0.18, 11.84, 28.67]], "relaxed_positions_A": [[-2.91, 9.26, 7.24], [2.9, 7.4, 7.27], [2.9, 5.51, 7.33], [1.59, 5.01, 8.65], [-1.59, 13.23, 8.64], [0.0, 8.01, 9.12], [-2.91, 10.28, 8.63], [-1.48, 11.29, 8.73], [4.4, 7.19, 8.65], [1.48, 3.07, 8.73], [1.41, 7.19, 8.65], [2.91, 5.16, 10.2], [-0.0, 5.19, 10.05], [-0.0, 3.1, 10.02], [2.91, 7.17, 10.16], [-2.91, 9.2, 10.16], [-0.0, 1.07, 10.23], [-1.49, 9.29, 11.63], [-4.32, 9.29, 11.63], [-2.91, 12.32, 11.61], [-0.0, 14.33, 11.59], [1.42, 7.19, 11.57], [1.44, 3.1, 11.62], [4.39, 7.2, 11.57], [-1.44, 11.33, 11.62], [0.0, 1.03, 13.06], [-2.91, 9.25, 13.06], [2.91, 7.19, 13.06], [0.0, 11.3, 13.06], [0.0, 13.36, 13.07], [2.91, 5.14, 13.07], [1.45, 5.14, 14.52], [-1.45, 13.36, 14.52], [0.0, 0.0, 14.52], [-2.91, 10.28, 14.52], [-1.45, 11.31, 14.52], [4.36, 7.19, 14.52], [1.45, 3.08, 14.52], [1.46, 7.19, 14.52], [2.91, 5.14, 15.97], [0.0, 13.36, 15.97], [0.0, 11.3, 15.97], [2.91, 7.19, 15.97], [-2.91, 9.25, 15.97], [0.0, 9.25, 15.97], [-1.45, 9.25, 17.42], [-4.36, 9.25, 17.42], [2.91, 4.11, 17.42], [0.0, 6.17, 17.42], [1.46, 7.2, 17.42], [1.45, 3.08, 17.42], [4.36, 7.2, 17.42], [-1.45, 11.3, 17.42], [0.0, 9.25, 18.87], [-2.91, 9.25, 18.87], [2.91, 7.19, 18.88], [0.0, 3.08, 18.88], [0.0, 5.14, 18.88], [2.91, 5.14, 18.88], [1.45, 5.14, 20.33], [-1.45, 13.36, 20.33], [0.0, 0.0, 20.33], [-2.91, 10.28, 20.33], [-1.45, 11.31, 20.33], [4.36, 7.19, 20.33], [1.45, 3.08, 20.33], [1.46, 7.19, 20.33], [2.91, 5.14, 21.78], [0.0, 5.14, 21.78], [0.0, 3.08, 21.78], [2.91, 7.19, 21.78], [-2.91, 9.25, 21.79], [0.0, 1.03, 21.79], [-1.45, 9.26, 23.26], [-4.37, 9.27, 23.25], [2.91, 4.12, 23.25], [-0.0, 6.15, 23.25], [1.45, 7.18, 23.26], [1.46, 3.1, 23.3], [4.35, 7.2, 23.21], [-1.46, 11.31, 23.24], [0.03, 1.05, 24.67], [-2.91, 9.29, 24.78], [2.93, 7.19, 24.67], [0.01, 3.06, 24.83], [0.01, 5.14, 24.74], [2.88, 5.15, 24.73], [1.43, 5.19, 26.18], [-1.49, 13.36, 26.15], [-5.67, 8.32, 26.25], [-2.92, 10.39, 26.2], [-1.52, 11.4, 26.15], [4.43, 7.18, 26.08], [1.48, 3.21, 26.47], [1.53, 7.18, 26.3], [2.73, 5.3, 28.1], [3.19, 7.76, 27.42], [-2.92, 9.48, 27.77], [2.91, 9.26, 7.24], [-2.91, 7.4, 7.27], [-2.91, 5.51, 7.33], [1.59, 13.23, 8.65], [-1.59, 5.01, 8.64], [0.0, 16.23, 9.12], [2.9, 10.28, 8.63], [-1.48, 3.07, 8.73], [-1.41, 7.19, 8.65], [1.48, 11.29, 8.73], [-4.4, 7.19, 8.65], [-2.91, 5.16, 10.2], [-0.0, 13.41, 10.05], [-0.0, 11.32, 10.02], [-2.91, 7.17, 10.16], [2.91, 9.2, 10.16], [-0.0, 9.29, 10.23], [4.32, 9.29, 11.63], [1.49, 9.29, 11.63], [2.91, 12.32, 11.61], [-0.0, 6.11, 11.59], [-4.39, 7.19, 11.57], [1.44, 11.33, 11.62], [-1.42, 7.2, 11.57], [-1.44, 3.1, 11.62], [0.0, 9.25, 13.06], [2.91, 9.25, 13.06], [-2.91, 7.19, 13.06], [0.0, 3.08, 13.06], [0.0, 5.14, 13.07], [-2.91, 5.14, 13.07], [1.45, 13.36, 14.52], [-1.45, 5.14, 14.52], [0.0, 8.22, 14.52], [2.91, 10.28, 14.52], [-1.45, 3.08, 14.52], [-1.46, 7.19, 14.52], [1.45, 11.31, 14.52], [-4.36, 7.19, 14.52], [-2.91, 5.14, 15.97], [0.0, 5.14, 15.97], [0.0, 3.08, 15.97], [-2.91, 7.19, 15.97], [2.91, 9.25, 15.97], [0.0, 1.03, 15.97], [4.36, 9.25, 17.42], [1.45, 9.25, 17.42], [2.91, 12.33, 17.42], [0.0, 14.39, 17.42], [-4.36, 7.2, 17.42], [1.45, 11.3, 17.42], [-1.46, 7.2, 17.42], [-1.45, 3.08, 17.42], [0.0, 1.03, 18.87], [2.91, 9.25, 18.87], [-2.91, 7.19, 18.88], [0.0, 11.3, 18.88], [0.0, 13.36, 18.88], [-2.91, 5.14, 18.88], [1.45, 13.36, 20.33], [-1.45, 5.14, 20.33], [0.0, 8.22, 20.33], [2.91, 10.28, 20.33], [-1.45, 3.08, 20.33], [-1.46, 7.19, 20.33], [1.45, 11.31, 20.33], [-4.36, 7.19, 20.33], [-2.91, 5.14, 21.78], [0.0, 13.36, 21.78], [0.0, 11.3, 21.78], [-2.91, 7.19, 21.78], [2.91, 9.25, 21.79], [0.0, 9.25, 21.79], [4.38, 9.25, 23.25], [1.45, 9.24, 23.24], [2.91, 12.29, 23.18], [-0.01, 14.41, 23.22], [-4.36, 7.2, 23.2], [1.44, 11.29, 23.21], [-1.43, 7.21, 23.2], [-1.44, 3.08, 23.23], [0.01, 9.22, 24.78], [2.89, 9.23, 24.66], [-2.87, 7.18, 24.6], [-0.07, 11.29, 24.76], [-0.07, 13.38, 24.67], [-2.87, 5.16, 24.58], [1.47, 13.39, 25.89], [-1.55, 5.06, 26.12], [0.01, 8.19, 26.24], [2.83, 10.47, 25.94], [-1.5, 3.12, 26.08], [-1.41, 7.1, 26.02], [1.42, 11.46, 25.95], [-4.27, 7.17, 26.01], [-3.17, 5.29, 27.47], [-2.77, 7.34, 27.37], [2.56, 9.59, 27.44], [-0.73, 15.06, 40.81], [1.34, 5.19, 39.58], [-1.23, 13.42, 38.92], [2.75, 6.84, 38.38], [0.07, 15.06, 37.53], [2.35, 5.19, 36.46], [-0.33, 13.41, 35.66], [3.69, 6.84, 35.1], [-4.8, 6.84, 34.31], [3.28, 5.17, 33.21], [0.62, 13.41, 32.43], [4.62, 6.79, 31.88], [1.91, 5.12, 31.08], [-1.66, 13.38, 29.97], [1.51, 6.69, 29.3], [-0.26, 15.07, 28.85], [-0.73, 1.91, 40.81], [1.34, 8.48, 39.58], [4.58, 8.48, 38.92], [2.75, 10.12, 38.38], [0.07, 1.91, 37.53], [2.35, 8.48, 36.46], [5.48, 8.48, 35.66], [3.69, 10.12, 35.1], [1.01, 1.9, 34.31], [3.27, 8.47, 33.22], [-5.2, 8.49, 32.42], [-1.2, 1.92, 31.94], [1.94, 8.45, 31.05], [4.24, 8.5, 30.13], [1.62, 10.05, 29.19], [-0.35, 1.95, 28.76], [-0.73, 5.19, 40.81], [1.34, 11.77, 39.58], [-1.23, 3.55, 38.92], [-3.06, 5.19, 38.38], [0.07, 5.19, 37.53], [2.35, 11.77, 36.46], [-0.33, 3.55, 35.66], [-2.13, 5.19, 35.1], [1.01, 5.19, 34.31], [3.26, 11.78, 33.22], [0.59, 3.55, 32.44], [-1.2, 5.2, 31.92], [1.95, 11.77, 31.01], [-1.55, 3.55, 30.07], [1.63, 13.48, 29.13], [-0.36, 5.19, 28.56], [-0.73, 8.48, 40.81], [-4.47, 6.83, 39.58], [-1.23, 6.84, 38.92], [-3.06, 8.48, 38.38], [0.07, 8.48, 37.53], [-3.47, 6.84, 36.46], [-0.33, 6.84, 35.66], [-2.13, 8.48, 35.1], [1.01, 8.48, 34.31], [-2.54, 6.86, 33.21], [0.6, 6.84, 32.43], [-1.19, 8.51, 31.85], [-3.86, 6.87, 31.04], [-1.57, 6.83, 30.06], [-4.35, 8.57, 29.23], [-0.21, 8.42, 28.63], [-0.73, 11.77, 40.81], [1.34, 1.9, 39.58], [-1.23, 10.13, 38.92], [-3.06, 11.77, 38.38], [0.07, 11.77, 37.53], [-3.47, 10.12, 36.46], [-0.33, 10.13, 35.66], [-2.13, 11.77, 35.1], [1.01, 11.77, 34.31], [-2.54, 10.14, 33.19], [0.61, 10.13, 32.42], [-1.18, 11.76, 31.81], [-3.87, 10.2, 30.99], [-1.6, 10.1, 29.91], [1.55, 3.61, 29.0], [-0.14, 11.76, 28.74]], "largest_force_eV_per_A": 0.059}, "notes_on_the_results": {"warnings": ["Mg₂GeO₄'s bare levels, and so the dipole, are those of its partly filled plane, and may be far from a real surface's. So may the line-up, where the crystals hardly bond."]}, "run_times": ["structure search with the learned potential PET-MAD and D3 (276 atoms): 808 s on 16 vCPUs (AMD EPYC).", "r²SCAN+rVV10 potentials and edges of a bulk crystal in our DFT code (14 atoms): 4 s on 16 vCPUs (AMD EPYC).", "HSE06 band edges of a bulk crystal in our DFT code (14 atoms): 12 s on 16 vCPUs (AMD EPYC).", "r²SCAN+rVV10 relaxation of a slab in our DFT code, 7 runs (80 to 276 atoms): 71 to 1,791 s each on 16 vCPUs (AMD EPYC, Intel Xeon).", "r²SCAN+rVV10 single point of a slab in our DFT code, 3 runs (276 atoms): 435 to 1,003 s each on 60 vCPUs (Intel Xeon).", "r²SCAN+rVV10 single point of a slab in our DFT code, 4 runs (80 to 196 atoms): 51 to 408 s each on 16 vCPUs (AMD EPYC, Intel Xeon)."]}